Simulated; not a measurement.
{"series": "Ordered monolayers: R = octadecyl; bare rutile SnO₂(110); 3.11 molecules per nm²", "what_changes": "the head", "about": "These values are gathered from the members' own records, and the series may have further members that aren't given here. A pair of members is compared in the methods that have both. The methods disagree on it if two put it in opposite orders, each by more than any stated margin, and it's otherwise too close to tell if one is within that margin. Signs are counted likewise. A percentage is null where the mean size is within the margin. Agreement between methods doesn't show that they're right.", "quantities": [{"quantity": "the energy of the equation, per molecule, in eV", "methods_and_checks": ["Plane-wave PAW DFT in VASP 6.6.1, at 0 K with no vibrations. rev-vdW-DF2 relaxed the structures, and r²SCAN+rVV10, optB88-vdW and BEEF-vdW are single points on those. These calculations missed our marks against measured monolayers, as their changes of work function are off by 69 to 87%, mostly too negative, and their energies are unchecked. A second, harder search of 55 random layers found a packing over 0.1 eV lower for 3 of them, by up to 0.3 eV (16%). It moved their changes of work function, which depend strongly on the packing, by about 0.14 eV (12%) on average, and by up to 1.6 eV."], "members": [{"member": "R–COOH → RCOO* + H*", "rev-vdW-DF2": -3.76, "r²SCAN+rVV10": -4.1, "optB88-vdW": -4.49, "BEEF-vdW": -3.12}, {"member": "R–NH₂ → RNH₂*", "rev-vdW-DF2": -3.19, "r²SCAN+rVV10": -3.43, "optB88-vdW": -3.89, "BEEF-vdW": -2.39}, {"member": "R–OH → RO* + H*", "rev-vdW-DF2": -3.14, "r²SCAN+rVV10": -3.39, "optB88-vdW": -3.84, "BEEF-vdW": -2.39}, {"member": "R–PO(OH)₂ → RPO₃H* + H*", "note": "A proton has passed between the cell's heads, which hold 0 and 2 acidic H, so the equation gives only their average form.", "rev-vdW-DF2": -4.67, "r²SCAN+rVV10": -5.12, "optB88-vdW": -5.42, "BEEF-vdW": -3.86}, {"member": "R–SH → RS* + H*", "rev-vdW-DF2": -3.25, "r²SCAN+rVV10": -3.53, "optB88-vdW": -3.93, "BEEF-vdW": -2.4}, {"member": "R–SO₃H → RSO₃* + H*", "rev-vdW-DF2": -4.03, "r²SCAN+rVV10": -4.47, "optB88-vdW": -4.81, "BEEF-vdW": -3.3}], "agreement": {"margin": 0.1, "all methods": {"on_each_member's_sign": {"agree": 6, "disagree": 0}, "on_each_pair's_order": {"agree": 12, "disagree": 0, "too_close_to_tell": 3}}, "r²SCAN+rVV10 against rev-vdW-DF2": {"on_each_member's_sign": {"agree": 6, "disagree": 0}, "on_each_pair's_order": {"agree": 13, "disagree": 0, "too_close_to_tell": 2}, "mean_difference": -0.333, "mean_absolute_difference_as_percent_of_the_mean_size": 9.1, "mean_absolute_difference_in_changes_between_members_as_percent_of_their_mean_size": 15.7}, "optB88-vdW against rev-vdW-DF2": {"on_each_member's_sign": {"agree": 6, "disagree": 0}, "on_each_pair's_order": {"agree": 12, "disagree": 0, "too_close_to_tell": 3}, "mean_difference": -0.723, "mean_absolute_difference_as_percent_of_the_mean_size": 19.7, "mean_absolute_difference_in_changes_between_members_as_percent_of_their_mean_size": 6.4}, "BEEF-vdW against rev-vdW-DF2": {"on_each_member's_sign": {"agree": 6, "disagree": 0}, "on_each_pair's_order": {"agree": 12, "disagree": 0, "too_close_to_tell": 3}, "mean_difference": 0.763, "mean_absolute_difference_as_percent_of_the_mean_size": 20.8, "mean_absolute_difference_in_changes_between_members_as_percent_of_their_mean_size": 12.5}}}, {"quantity": "the change of work function, in eV", "methods_and_checks": ["Plane-wave PAW DFT in VASP 6.6.1, at 0 K with no vibrations. rev-vdW-DF2 relaxed the structures, and r²SCAN+rVV10, optB88-vdW and BEEF-vdW are single points on those. These calculations missed our marks against measured monolayers, as their changes of work function are off by 69 to 87%, mostly too negative, and their energies are unchecked. A second, harder search of 55 random layers found a packing over 0.1 eV lower for 3 of them, by up to 0.3 eV (16%). It moved their changes of work function, which depend strongly on the packing, by about 0.14 eV (12%) on average, and by up to 1.6 eV."], "members": [{"member": "R–COOH → RCOO* + H*", "rev-vdW-DF2": -1.73, "r²SCAN+rVV10": -1.78, "optB88-vdW": -1.73, "BEEF-vdW": -1.66}, {"member": "R–NH₂ → RNH₂*", "rev-vdW-DF2": -2.42, "r²SCAN+rVV10": -2.48, "optB88-vdW": -2.42, "BEEF-vdW": -2.41}, {"member": "R–OH → RO* + H*", "rev-vdW-DF2": -1.2, "r²SCAN+rVV10": -1.23, "optB88-vdW": -1.2, "BEEF-vdW": -1.15}, {"member": "R–PO(OH)₂ → RPO₃H* + H*", "note": "A proton has passed between the cell's heads, which hold 0 and 2 acidic H, so the equation gives only their average form.", "rev-vdW-DF2": -1.5, "r²SCAN+rVV10": -1.54, "optB88-vdW": -1.49, "BEEF-vdW": -1.43}, {"member": "R–SH → RS* + H*", "rev-vdW-DF2": -1.37, "r²SCAN+rVV10": -1.36, "optB88-vdW": -1.37, "BEEF-vdW": -1.3}, {"member": "R–SO₃H → RSO₃* + H*", "rev-vdW-DF2": -1.26, "r²SCAN+rVV10": -1.29, "optB88-vdW": -1.26, "BEEF-vdW": -1.19}], "agreement": {"margin": 0.3, "all methods": {"on_each_member's_sign": {"agree": 6, "disagree": 0}, "on_each_pair's_order": {"agree": 8, "disagree": 0, "too_close_to_tell": 7}}, "r²SCAN+rVV10 against rev-vdW-DF2": {"on_each_member's_sign": {"agree": 6, "disagree": 0}, "on_each_pair's_order": {"agree": 8, "disagree": 0, "too_close_to_tell": 7}, "mean_difference": -0.0333, "mean_absolute_difference_as_percent_of_the_mean_size": 2.3, "mean_absolute_difference_in_changes_between_members_as_percent_of_their_mean_size": 5.5}, "optB88-vdW against rev-vdW-DF2": {"on_each_member's_sign": {"agree": 6, "disagree": 0}, "on_each_pair's_order": {"agree": 8, "disagree": 0, "too_close_to_tell": 7}, "mean_difference": 0.00167, "mean_absolute_difference_as_percent_of_the_mean_size": 0.1, "mean_absolute_difference_in_changes_between_members_as_percent_of_their_mean_size": 0.7}, "BEEF-vdW against rev-vdW-DF2": {"on_each_member's_sign": {"agree": 6, "disagree": 0}, "on_each_pair's_order": {"agree": 8, "disagree": 0, "too_close_to_tell": 7}, "mean_difference": 0.0567, "mean_absolute_difference_as_percent_of_the_mean_size": 3.6, "mean_absolute_difference_in_changes_between_members_as_percent_of_their_mean_size": 4.7}}}]}